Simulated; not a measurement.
{"formula": "MgSb2S4", "space_group": "C2/m", "property": "band gap", "method": {"name": "HSE06, without phonons or spin–orbit coupling, but for the values that name the coupling", "program": "dft", "known_error": "In our tests on 150 semiconductors to which it gave 1 to 4 eV, HSE06 missed the measured gap by 0.3 eV on average, and was up to about 1 eV too narrow in ionic ones."}, "notes": ["The change that spin–orbit coupling makes to the gap is from HSE06 made self-consistent with it.", "Coordinates of k are in the reciprocal axes of the conventional cell."], "values": {"band_gap_eV": 1.97, "gap_type": "indirect", "valence_top_at": "zone-boundary point k = (0, 0, 0.5)", "conduction_bottom_at": "zone-boundary point k = (1, 0, 0)", "least_direct_gap_eV": 2.47, "least_direct_gap_at": "zone-boundary point k = (1, 0, 0)", "band_gap_with_spin_orbit_eV": 1.94, "least_direct_gap_with_spin_orbit_eV": 2.43}, "structure": {"cell": {"a": 12.53, "b": 3.787, "c": 8.035, "beta": 108.56}, "sites": [["Mg", "2a", 0, 0, 0], ["Sb", "4i", 0.2471, 0, 0.7596], ["S", "4i", 0.1374, 0, 0.3163], ["S", "4i", 0.377, 0, 0.0636]], "relaxed_in": "r²SCAN+rVV10", "starting_structure": "a guess, made by putting other elements into another crystal's structure, and relaxing or resizing it with learned potentials"}, "ground_state": {"method": "r²SCAN+rVV10", "program": "dft", "energy_above_hull_meV_per_atom": 9, "band_gap_eV": 1.48, "band_gap_with_spin_orbit_eV": 1.45, "magnetic_order": "none"}, "run_times": {"this_property": ["HSE06 single point with band energies, 2 runs (7 atoms): 9 s (25 k-points, bands at 2 k-points) and 18 s (108 k-points, bands at 4 k-points) on 16 vCPUs (AMD EPYC).", "HSE06+SOC single point with band energies (7 atoms, 25 k-points, bands at 2 k-points): 45 s on 16 vCPUs (AMD EPYC).", "Together these used 19 vCPU-minutes."]}}